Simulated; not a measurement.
{"formula": "Mg2(SeO3)F2", "space_group": "Pnma", "property": "effective masses", "method": {"name": "r²SCAN without spin–orbit coupling or phonons, as the bare bands' conductivity masses, averaged over each edge's carriers at 300 K", "program": "The DFT code and BoltzTraP2 26.3.1"}, "notes": ["A carrier's mass is the harmonic mean over directions.", "The distance to the next band is the least at one k-point, among the states within 0.1 eV of the edge.", "Coordinates of k are in the reciprocal axes of the conventional cell.", "The remaining notes are on the crystal's structure and ground state.", "The gap in r²SCAN is typically 20 to 30% too narrow, by our tests."], "caution": "Some of these results are doubtful; see the notes after them.", "values": {"electron_mass_mₑ": 2.6, "electron_masses_by_direction_mₑ": {"along a": 1.5, "along b": 2.7, "along c": 10}, "electron_density_of_states_mass_mₑ": 4.8, "effective_density_of_conduction_states_at_300_K_per_cm3": 2.7e+20, "conduction_bottom_at": "near k = (0, 0, 0.14)", "distance_to_the_next_conduction_band_eV": 0.0, "hole_mass_mₑ": 5.3, "hole_masses_by_direction_mₑ": {"along a": 3.5, "along c": 4.5, "along b": 19}, "hole_density_of_states_mass_mₑ": 8.9, "effective_density_of_valence_states_at_300_K_per_cm3": 6.7e+20, "valence_top_at": "zone-boundary point k = (0, 0.5, 0.5)", "distance_to_the_next_valence_band_eV": 0.0}, "structure": {"cell": {"a": 7.157, "b": 10.107, "c": 5.193}, "sites": [["Mg", "8d", 0.0939, 0.0628, 0.247], ["Se", "4c", 0.3193, 0.25, 0.8478], ["O", "4c", 0.1631, 0.25, 0.1027], ["O", "8d", 0.0407, 0.621, 0.4273], ["F", "8d", 0.159, 0.5417, 0.9252]], "relaxed_in": "r²SCAN", "starting_structure": "a guess, made by putting other elements into another crystal's structure, and relaxing or resizing it with learned potentials"}, "ground_state": {"method": "r²SCAN", "program": "dft", "energy_above_hull_meV_per_atom": 0, "magnetic_order": "none"}, "notes_on_the_results": {"notes": ["Two bands meet at the valence top.", "HSE06 puts the conduction bottom at Γ, so the electrons' masses may differ from these."], "on_the_method": {"known_error": "We have no test on bands as narrow as its holes', whose masses depend strongly on the functional, and whose real carriers often hop as small polarons, while in our tests the electrons' masses of 12 semiconductors were 8% off HSE06's."}}, "run_times": {"this_property": ["r²SCAN single point with band energies, 6 runs (32 atoms, 36 k-points): from 11 s (bands at 26 k-points) to 78 s (bands at 320 k-points) on 16 vCPUs, summing to 5.0 min.", "r²SCAN single point with band energies (32 atoms, 36 k-points, bands at 1 k-point): 22 s on 4 vCPUs (Intel Xeon).", "BoltzTraP2, band interpolation and Boltzmann transport (32 atoms, 8 bands, 484 irreducible k-points): 17 s on 4 vCPUs (Intel Xeon).", "Together these used 82 vCPU-minutes."]}}